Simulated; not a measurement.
{"formula": "CrPd2", "space_group": "Pnma", "property": "altermagnetism and spin splitting", "method": {"name": "r²SCAN", "program": "dft", "known_error": "Its classing of a given order agreed with a second analysis for all 137 antiferromagnets in our tests, so it is as sure as the calculated order and structure."}, "notes": ["In the calculated order, spins are opposed in half of the Cr–Cr pairs at 2.93 Å and in all at 3.77 Å. The real crystal's pattern can be another.", "The remaining notes are on the crystal's structure and ground state.", "r²SCAN can give a metal moments that are too large, or that the real one lacks, and can choose the wrong order.", "r²SCAN's large moments on Cr made several metals' volumes over 5% too large in our tests."], "caution": "The crystal's structure or ground state is in some doubt; see the notes after the results.", "structure": {"cell": {"a": 5.467, "b": 3.963, "c": 8.175}, "sites": [["Cr", "4c", 0.1429, 0.25, 0.0915], ["Pd", "4c", 0.1014, 0.25, 0.7596], ["Pd", "4c", 0.1407, 0.25, 0.4223]], "relaxed_in": "r²SCAN", "starting_structure": "a guess, made by putting other elements into another crystal's structure, and relaxing or resizing it with learned potentials"}, "values": {"is_altermagnet": false, "largest_spin_moment_within_a_sphere_μB": 3.37, "best_other_order_less_best_altermagnet_meV_per_magnetic_atom": -113}, "ground_state": {"method": "r²SCAN", "program": "dft", "energy_above_hull_meV_per_atom": 0, "magnetic_order": "antiferromagnetic"}, "notes_on_the_results": {"notes": ["It isn't an altermagnet, since a translation takes one spin's atoms to the other's, which makes the two spins' bands the same at every k-point. Of the orders that were searched, the best altermagnet lies 113 meV per Cr higher. That compares the best order of each sort on the structure and k-points of the search's rougher runs, and so leaves out what each gains by relaxing.", "The remaining notes are on the crystal's structure and ground state.", "Learned potentials relaxed some other structures of this formula and put them higher, and DFT didn't calculate them, so one may still be lower.", "In its magnetic order, a distortion shifts atoms by up to 0.02 Å, which is averaged out in the structure that is given."]}}